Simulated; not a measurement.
{"formula": "FrAuS", "space_group": "Cmcm", "property": "orbital make-up of the electronic states", "method": {"name": "r²SCAN+rVV10, with Löwdin's projections of the states", "program": "our DFT code", "known_error": "In our tests on 61 crystals, our DFT code and VASP agreed within 0.05 eV on a centre and 1 point on a share nine times in ten, but another choice of orbitals often changes a share by 10 to 60% of itself, and typically moves a centre by 0.1 eV, or by 0.3 for an early metal's d and 0.7 for a metal's p."}, "notes": ["Our DFT code projects the states on free atoms' orbitals, made orthogonal by Löwdin's method, and our own script averages over energy, so counts and shares are approximate.", "A shell's centre is the mean energy of the middle 80% of its filled states, over all its element's atoms, and its marks are the means around their 10% and 90% points. Its count includes its share of the bonds, so a formally empty shell has one too.", "Energies are from the valence-band top, and states are counted down to −12 eV, or −17 for S 3p. A shell may have gaps between its marks, so its centre is a mean and needn't be a level. Weight in a distant band can pull a mark far out, and the centre too.", "The shares of the highest filled and the lowest empty state are means over any states that are degenerate with them. Those within 0.3 eV can differ, since a flatter band nearby can outweigh that state.", "These states are calculated without spin–orbit coupling, which would split Au 5d.", "The remaining notes are on the crystal's structure and ground state.", "Nearly all the compounds of Fr from which the hull is built are copies of like elements' compounds, so a missing competing phase is likelier than usual.", "The gap in r²SCAN+rVV10 is typically 20 to 30% too narrow, by our tests.", "With spin–orbit coupling a gap in r²SCAN+rVV10 is usually too narrow, so it needn't be nearer the real one than the gap without."], "caution": "Some of these results are doubtful; see the notes after them.", "structure": {"cell": {"a": 7.082, "b": 8.55, "c": 6.735}, "sites": [["Fr", "4c", 0, 0.375, 0.25], ["Au", "4a", 0, 0, 0], ["S", "4c", 0, 0.8133, 0.25]], "relaxed_in": "r²SCAN+rVV10", "starting_structure": "a guess, made by putting other elements into another crystal's structure, with its cell estimated from like compounds, by learned potentials and a fit to DFT's volumes"}, "values": {"filled_shells": {"Au 5d": {"electrons_per_atom": 9.6, "centre_eV": -3.51, "lower_mark_eV": -5.1, "upper_mark_eV": -2.1}, "S 3p": {"electrons_per_atom": 4.9, "centre_eV": -2.64, "lower_mark_eV": -5.7, "upper_mark_eV": -0.7}}, "shares_within_0.3_eV_of_the_valence_band_top_percent": {"S 3p": 72, "Au 5d": 23, "the rest": 5}, "shares_within_0.3_eV_of_the_conduction_band_bottom_percent": {"S 3p": 5, "Au 5d": 4, "the rest": 91}, "shares_of_the_highest_filled_state_percent": {"S 3p": 76, "Au 5d": 22, "the rest": 3}, "shares_of_the_lowest_empty_state_percent": {"Au 5d": 4, "S 3p": 3, "the rest": 93}}, "ground_state": {"method": "r²SCAN+rVV10", "program": "our DFT code", "energy_above_hull_meV_per_atom": 0, "magnetic_order": "none"}, "notes_on_the_results": {"notes": ["The rest of the states lies in shells that aren't named, such as most elements' outer s, or in no orbital, as between the atoms. At the conduction-band bottom it is so large that the named shells are a poor description. Most metals' empty p shells aren't projected on, so their neighbours' counts and shares take in part of that weight."]}, "run_times": {"this_property": ["Our DFT code, r²SCAN+rVV10 single point with density of states (6 atoms, 100 k-points, 900-point k-mesh for the density of states): 17 s on 16 vCPUs (Intel Xeon)."]}}